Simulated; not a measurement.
{"film": "amorphous In–Ga–Zn oxide (In:Ga:Zn = 1:3:2)", "defect": "one F in place of an O", "series": "F atoms in place of O in amorphous In–Ga–Zn oxide (In:Ga:Zn = 1:3:2), from site to site", "method": "Plane-wave PAW DFT in our DFT code, at the one k-point (¼, ¼, ¼) and at the film's own fixed lattice. r²SCAN found the structures, with the middle of a smooth cutoff at 330 eV in the searches and then at 540 eV. HSE06, DD-PBE0 and HISS are single points at those structures, at 510 eV. DD-PBE0 has 1/ε∞ = 0.294 of exact exchange, by the film's calculated ε∞, and HISS is a double range-separated hybrid. An even number of electrons was relaxed without spin, and then tested for a lower magnetic state in r²SCAN, but not in the hybrids. \"HSE06, relaxed\" is no single point, but has each structure converged again in HSE06. At each charge DFT relaxed starting structures about the site. Where a first round of those gave a form of the wanted sort, with an even number of electrons, a learned potential proposed more. The lowest form of that sort was taken, which needn't be the lowest in the cell. Where hops were searched, it then settled, step by step, into any lower minimum that it reaches with its charge kept, either over less than 0.2 eV or, if that minimum is no hop away, by a way no higher than its lowest hop. The film wasn't annealed about it. At +1 it's the ion F⁻ at the chosen O's site, or within 2.5 Å of it. At −1, r²SCAN searched for a form that traps two further electrons on metals, of which one lies within 4.2 Å of that site or of the ion. Where there is none, or the level (+1/−1) lies over the conduction edge, it's a shallow donor as far as this search shows, and any such trap is at most metastable. Its starts had the ion at or beside its site, so that form and level are for an ion that has had no time to diffuse away. Parting into a neutral vacancy and a distant ion is often lower, and is estimated apart, where both were calculated. That adds the vacancy's formation energy to that of the added ion that is its cell's lowest in r²SCAN, with no interaction or barrier. Charge 0 wasn't searched, since all three traps of one electron that we tested gave it to the band in a larger cell. A hop moves the defect by over 1.5 Å, or changes which anions are bonded to each other. It keeps its charge all the way, and in r²SCAN has a barrier back of at least 0.15 eV. Ways on which the charge leaves for a band weren't aimed at, and don't count. A move of under 2.5 Å counts only if the ion both loses a metal and gains one. Changing places with an O was hardly searched. A hop may only cross the void that it's in, and leaving that can take several times as much, so the lowest doesn't show how mobile it is. Its hops were aimed at places between the film's atoms. Most leave its own site vacant, though an O may move in. Those by way of a second vacancy, which may be far lower, weren't searched. A hop's barrier is r²SCAN's highest saddle over the start, with no zero-point energy or correction for images. Where it has several, those within 0.1 eV of that one were tested too, and some lower ones, as where its prefactor is large. Its rate adds the waiting time over any of them that lengthens the wait by a quarter or more in some method. An untested one may still be the slowest. A rate is along that one way, and counts no time in any minimum but the start. A hop's end may fall further. A single hop may be undone, so these aren't the activation energies of diffusion. Climbing-image nudged elastic bands (NEBs) ran towards the likeliest neighbouring minima. A saddle was sought at each hump, and any that converged was relaxed down both sides, until saddles, or NEBs with no hump, joined the two ends, or a few rounds had run. The lowest hops found are given, with each sort of end in turn. Rates are from harmonic transition-state theory with quantum modes and no thermal expansion, times Skodje and Truhlar's tunnelling factor for a parabolic barrier. A prefactor is one saddle's rate divided by exp(−barrier/kT), so it includes the zero-point energy, which the barrier leaves out. Every method's rate has r²SCAN's prefactor, in which any other mode within 15 cm⁻¹ of zero counts as 15. The modes are the whole cell's, at the lower cutoff. Structures and charges are r²SCAN's. A way that was still unjoined after a few rounds of NEBs was dropped, unless those put it under every joined hop, in which case more were run. In, Ga and Zn count as bonded to O, F or N within 2.65, 2.35 and 2.5 Å, and to Cl within 0.35 more. Two anions are bonded within 2.1 Å, or 2.3 with Cl. A metal's count of O leaves out an added O₂. Its bond to O is broken or made if it passes that length by 0.15 Å on both sides.", "film's_making": "The film is modelled by 8 cubic, periodic and stoichiometric cells of 168 atoms, with no surface and no hydrogen of their own. A learned potential cooled each from a melt, at 10 K/ps from 1,900 to 700 K, at no pressure. r²SCAN relaxed the cells to zero pressure, though a cube keeps a shear stress of about 1 GPa, and aged them: it put a vacancy (neutral, and +2) or a proton at each O, or a hydride beside each metal atom, relaxed, undid that and relaxed again, and kept any form that was over 0.04 eV lower with no O–O or metal–metal bond. A wider search can still find lower ones. A sputtered or ALD film isn't made so, and its structure may differ.", "known_errors": "At 14 sites of seven such defects in two compositions, r²SCAN's search was repeated with about twice the starts and paths. Two, of F and Cl in an O's place, found lower starts and hadn't ended. Of the others' 14 lowest barriers, eight stayed within 0.05 eV, and six fell, by 3 to 23%, so a lower hop is often missed. Converged again in cells four times as large, in r²SCAN at the lower cutoff, 13 barriers moved by 0.06 eV (root mean square; 4% of their mean), and one of them by about 20%. Another, which moves 26 atoms, didn't converge there. At the same structures, 94 r²SCAN barriers, none of them O₂'s, differed in VASP by 0.05 eV (root mean square; 4% of their mean), and the oxide ion's by 9%. Against the RPA at the same structures, 131 barriers of F, Cl, N₂ and the oxide ion differed by 8% in r²SCAN, 4% in HSE06, 5% in DD-PBE0 and 14% in HISS (root mean squares, over their mean of 1.3 eV). These defects' prefactors weren't tested, and nor was the harmonic approximation.", "lab_check": "We know of no measured barrier or rate that is surely this defect's, so these values are unchecked.", "cell": {"atoms": "In12 Ga36 Zn24 O96", "side_Å": 12.84, "film's_density_g/cm³": 5.48}, "site": "cell 8, site 108 (GaZn3), an O that was chosen at random, apart from its cell's others", "charges": [{"charge": "+1", "start": {"it_is": "a fluoride ion", "its_anions": [{"atom": "F", "its_metals_(and_how_many_O_each_has)": "Ga at 2.03 Å (5 O), Zn at 2.04 Å (3 O), Zn at 2.13 Å (3 O)", "Bader_charge_e": -0.8}]}, "search": "36 relaxations at neighbouring places, 39 NEBs and 35 saddles, some of which may be the same", "hops": [{"hop": "F moves to another place", "its_move_Å": 2.8, "its_metals": {"kept": "Zn", "lost": "GaZn", "gained": "In2Zn"}, "from_its_site_at_the_start_and_the_end_Å": [0.3, 3.0], "an_O_ends_within_1_Å_of_where_it_was": true, "saddles_on_the_way": 2, "film's_change": {"furthest_move": "O by 2.96 Å", "move_over_0.5_Å": "2 O, 1 F, 2 Ga and 3 Zn", "bonds_broken": "1 In–O, 3 Ga–O and 3 Zn–O", "bonds_made": "1 Ga–O and 5 Zn–O"}, "saddle": {"its_unstable_mode_moves_most": "O", "its_anions": [{"atom": "F", "its_metals_(and_how_many_O_each_has)": "Ga at 2.01 Å (4 O), Zn at 2.08 Å (3 O), Zn at 2.13 Å (3 O)", "Bader_charge_e": -0.8}], "moving_O's_metals": "Ga at 1.82 Å (4 O), Zn at 1.91 Å (4 O)", "atoms_within_3.5_Å_of_the_moving_O_xyz": "O 0.00 0.00 0.00; Ga 1.52 -0.76 -0.63; Zn -1.59 -0.68 -0.80; F 0.74 -0.56 -2.47; O 1.11 -2.38 0.42; O -2.08 1.30 1.34; O -2.08 -1.70 0.99; Zn -0.47 1.13 -2.62; Ga -0.37 -2.49 1.46; O 2.71 0.69 -0.98; Ga -0.60 2.00 2.22; O -2.31 0.93 -1.86; O 0.38 2.64 -1.76; O 0.40 3.09 1.11; Ga -2.62 -0.27 2.13; O -1.74 -1.98 -2.28", "imaginary_wavenumber_cm⁻¹": 76}, "end": {"it_is": "a fluoride ion", "its_anions": [{"atom": "F", "its_metals_(and_how_many_O_each_has)": "Zn at 2.31 Å (4 O), In at 2.33 Å (5 O), Zn at 2.38 Å (4 O), In at 2.39 Å (5 O)", "Bader_charge_e": -0.82}]}, "end_over_the_start_eV": {"r²SCAN": 0.27, "HSE06": 0.29, "DD-PBE0": 0.27, "HISS": 0.24, "HSE06, relaxed": 0.28}, "barrier_eV": {"r²SCAN": 1.09, "HSE06": 1.11, "DD-PBE0": 1.11, "HISS": 1.09, "HSE06, relaxed": 1.1}, "barrier's_range_across_methods": {"eV": 0.02, "percent_of_their_mean": 1}, "zero-point_change_eV": 0.02, "rates": {"100 °C": {"prefactor_THz": 2.5, "log10_of_the_rate_per_second": {"r²SCAN": -2.3, "HSE06": -2.5, "DD-PBE0": -2.6, "HISS": -2.3, "HSE06, relaxed": -2.5}, "range_in_decades": 0.2}, "250 °C": {"prefactor_THz": 2.9, "log10_of_the_rate_per_second": {"r²SCAN": 1.9, "HSE06": 1.8, "DD-PBE0": 1.8, "HISS": 2.0, "HSE06, relaxed": 1.9}, "range_in_decades": 0.2}, "400 °C": {"prefactor_THz": 3.0, "log10_of_the_rate_per_second": {"r²SCAN": 4.3, "HSE06": 4.2, "DD-PBE0": 4.2, "HISS": 4.3, "HSE06, relaxed": 4.2}, "range_in_decades": 0.1}}}], "barriers_of_the_other_hops_that_were_found,_in_r²SCAN_at_the_lower_cutoff_eV": [1.64, 1.8, 2.12, 2.6, 2.66, 2.92], "notes": ["While its hops were searched, it settled 0.17 eV under the first search's lowest form, in r²SCAN, and they start from there.", "r²SCAN's search also met a minimum 0.80 eV under the start, with the defect 3.0 Å away and 6 of the atoms moved by over 0.5 Å."]}], "note_on_the_runs": "A run of rough relaxations has up to four, with the time of all and the steps of the longest.", "run_times": ["rough r²SCAN relaxations of a search, in our DFT code, 10 runs (168 atoms): 571 to 1,181 s each on 4 vCPUs (AMD EPYC, Intel Xeon).", "rough r²SCAN bands, with their saddles and descents, in our DFT code, 39 runs (168 atoms): 253 to 6,544 s each on 4 vCPUs (AMD EPYC, Intel Xeon).", "r²SCAN saddle search and single point, in our DFT code (168 atoms): 271 s on 8 vCPUs (AMD EPYC).", "single points in HSE06, DD-PBE0, HISS, with the search for lower states, in our DFT code, 2 runs (168 atoms): 44 to 46 s each on one H100.", "HSE06 saddle search and single point, in our DFT code (168 atoms): 28 s on one H100.", "r²SCAN relaxation and single point, in our DFT code (168 atoms): 149 s on 8 vCPUs (AMD EPYC).", "HSE06 relaxation and single point, in our DFT code (168 atoms): 23 s on one H100.", "the whole cell's rough r²SCAN force constants, by finite differences, in our DFT code, 2 runs (168 atoms): 205 to 217 s each on one H100."]}